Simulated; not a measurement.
{"series": "Adsorption of light diatomic gases on 4H-SiC(0001), with one H on each top Si atom", "what_changes": "the molecule", "about": "These values are gathered from the members' own records, and the series may have further members that aren't given here. A pair of members is compared in the methods that have both. The methods disagree on it if two put it in opposite orders, each by more than any stated margin, and it's otherwise too close to tell if one is within that margin. Signs are counted likewise. A percentage is null where the mean size is within the margin. Agreement between methods doesn't show that they're right.", "quantities": [{"quantity": "adsorption energy, in eV", "methods_and_checks": ["Plane-wave PAW DFT, with one adsorbate in a periodic slab's cell. A learned potential proposed the poses, r²SCAN+rVV10 relaxed the best, and the other functionals took its lowest structure, which they relaxed again on metals and left as it was elsewhere, so another form may be lower in them. Each value is for the lowest structure found in which the adsorbate stays whole, counted from the clean slab and the free adsorbate, and is negative for binding. A member that reacted in every start, or in effect in its lowest structure, is missing. Reactions weren't searched for and no barrier was calculated, so a member with no remark on a lower product may be only metastable too. Members can also differ in their cell, as each one's coverage shows, and unlike surfaces in their slab's thickness and in how fully they're ended."], "members": [{"member": "H2", "note": "1.0 per nm²; no bond to the surface; its class is unchecked against measurements", "r²SCAN+rVV10": -0.02, "rev-vdW-DF2": -0.03, "RPBE-D3": -0.05, "HSE06-D3": -0.05, "ωB97M-V": -0.04}, {"member": "N2", "note": "1.0 per nm²; no bond to the surface; its class is unchecked against measurements", "r²SCAN+rVV10": -0.07, "rev-vdW-DF2": -0.07, "RPBE-D3": -0.08, "HSE06-D3": -0.1, "ωB97M-V": -0.08}, {"member": "CO", "note": "1.0 per nm²; no bond to the surface; its class is unchecked against measurements", "r²SCAN+rVV10": -0.07, "rev-vdW-DF2": -0.08, "RPBE-D3": -0.1, "HSE06-D3": -0.12, "ωB97M-V": -0.09}, {"member": "NO", "note": "1.0 per nm²; no bond to the surface; the search also met a lower product of a reaction, at -1.30 eV in r²SCAN+rVV10; its class is unchecked against measurements", "r²SCAN+rVV10": -0.09, "rev-vdW-DF2": -0.08, "RPBE-D3": -0.09, "HSE06-D3": -0.1, "ωB97M-V": -0.09}, {"member": "O2", "note": "1.0 per nm²; no bond to the surface; the search also met a lower product of a reaction, at -7.04 eV in r²SCAN+rVV10; its class is unchecked against measurements", "r²SCAN+rVV10": -0.08, "rev-vdW-DF2": -0.07, "RPBE-D3": -0.07, "HSE06-D3": -0.08, "ωB97M-V": -0.09}], "agreement": {"margin": 0.05, "all methods": {"on_each_member's_sign": {"agree": 4, "disagree": 0, "too_close_to_tell": 1}, "on_each_pair's_order": {"agree": 0, "disagree": 0, "too_close_to_tell": 10}}, "rev-vdW-DF2 against r²SCAN+rVV10": {"on_each_member's_sign": {"agree": 4, "disagree": 0, "too_close_to_tell": 1}, "on_each_pair's_order": {"agree": 0, "disagree": 0, "too_close_to_tell": 10}, "mean_difference": 0.0, "mean_absolute_difference_as_percent_of_the_mean_size": 12.1, "mean_absolute_difference_in_changes_between_members_as_percent_of_their_mean_size": null}, "RPBE-D3 against r²SCAN+rVV10": {"on_each_member's_sign": {"agree": 4, "disagree": 0, "too_close_to_tell": 1}, "on_each_pair's_order": {"agree": 0, "disagree": 0, "too_close_to_tell": 10}, "mean_difference": -0.012, "mean_absolute_difference_as_percent_of_the_mean_size": 24.2, "mean_absolute_difference_in_changes_between_members_as_percent_of_their_mean_size": null}, "HSE06-D3 against r²SCAN+rVV10": {"on_each_member's_sign": {"agree": 4, "disagree": 0, "too_close_to_tell": 1}, "on_each_pair's_order": {"agree": 0, "disagree": 0, "too_close_to_tell": 10}, "mean_difference": -0.024, "mean_absolute_difference_as_percent_of_the_mean_size": 36.4, "mean_absolute_difference_in_changes_between_members_as_percent_of_their_mean_size": null}, "ωB97M-V against r²SCAN+rVV10": {"on_each_member's_sign": {"agree": 4, "disagree": 0, "too_close_to_tell": 1}, "on_each_pair's_order": {"agree": 0, "disagree": 0, "too_close_to_tell": 10}, "mean_difference": -0.012, "mean_absolute_difference_as_percent_of_the_mean_size": 18.2, "mean_absolute_difference_in_changes_between_members_as_percent_of_their_mean_size": null}}}]}